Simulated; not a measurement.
{"series": "A film of a polar (Pca2₁) fluorite-type crystal (111), 6 cation planes thick, at the polar bulk's lattice, between Ru(0001) electrodes, polarised upwards, with one O vacancy just under cation plane 3 (by its place in the cubic fluorite), on a site that is threefold in the bulk", "what_changes": "the film", "about": "These values are gathered from the members' own records, and the series may have further members that aren't given here. A pair of members is compared in the methods that have both. The methods disagree on it if two put it in opposite orders, each by more than any stated margin, and it's otherwise too close to tell if one is within that margin. Signs are counted likewise. A percentage is null where the mean size is within the margin. Agreement between methods doesn't show that they're right.", "quantities": [{"quantity": "the energy to make the defect, in eV, against half of O₂", "methods_and_checks": ["Each is a shorted, periodic stack at 0 K, relaxed in r²SCAN+rVV10 in VASP from one domain, with interfaces that the learned potential PET-MAD proposed. The other methods are single points on that structure. The electrodes are strained onto the film, by amounts and in cells that can differ between members. An alloy is one ordered arrangement. A stack with an electrode of pure Fe, Co or Ni has collinear spin, and any other has no spin, even if it's magnetic. A defect can trade electrons with the electrodes, and a charged one is then a sheet of charge, which can cost more than a dilute one would. These energies have no measured values to be checked against. Faces of nearly the same energy can have very different barriers, and the search can miss a lower one. Between HfO₂, Hf₀.₅Zr₀.₅O₂ and ZrO₂ on one electrode, beyond the usual shift between those films, 30% of the barriers differed by over 0.25 eV (14% of their mean), and the worst by 2.5 eV, which can reverse the change on switching. So such a difference may come from the face that was found, and not from the film or electrode."], "members": [{"member": "HfO₂", "note": "There is one in 45 Å², and the emptied site is 4.7 Å above the bottom cation plane. Its cell has 45 Å², with an electrode strained by up to 2%.", "r²SCAN+rVV10": 6.89, "PBEsol": 6.27, "LDA": 6.72, "RPBE": 5.83}, {"member": "Hf₀.₅Zr₀.₅O₂", "note": "There is one in 45 Å², and the emptied site is 4.8 Å above the bottom cation plane. Its cell has 45 Å², with an electrode strained by up to 3%. It has doubts on a change in the film itself.", "r²SCAN+rVV10": 6.53, "PBEsol": 5.98, "LDA": 6.46, "RPBE": 5.46}, {"member": "ZrO₂", "note": "There is one in 46 Å², and the emptied site is 4.8 Å above the bottom cation plane. Its cell has 46 Å², with an electrode strained by up to 3%. It has doubts on a change in the film itself.", "r²SCAN+rVV10": 6.29, "PBEsol": 5.75, "LDA": 6.21, "RPBE": 5.3}], "agreement": {"margin": 0.05, "all methods": {"on_each_member's_sign": {"agree": 3, "disagree": 0}, "on_each_pair's_order": {"agree": 3, "disagree": 0}}, "PBEsol against r²SCAN+rVV10": {"on_each_member's_sign": {"agree": 3, "disagree": 0}, "on_each_pair's_order": {"agree": 3, "disagree": 0}, "mean_difference": -0.57, "mean_absolute_difference_as_percent_of_the_mean_size": 8.7, "mean_absolute_difference_in_changes_between_members_as_percent_of_their_mean_size": 13.3}, "LDA against r²SCAN+rVV10": {"on_each_member's_sign": {"agree": 3, "disagree": 0}, "on_each_pair's_order": {"agree": 3, "disagree": 0}, "mean_difference": -0.107, "mean_absolute_difference_as_percent_of_the_mean_size": 1.6, "mean_absolute_difference_in_changes_between_members_as_percent_of_their_mean_size": 16.7}, "RPBE against r²SCAN+rVV10": {"on_each_member's_sign": {"agree": 3, "disagree": 0}, "on_each_pair's_order": {"agree": 3, "disagree": 0}, "mean_difference": -1.04, "mean_absolute_difference_as_percent_of_the_mean_size": 15.8, "mean_absolute_difference_in_changes_between_members_as_percent_of_their_mean_size": 13.3}}}]}